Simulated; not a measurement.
{"title": "C dissolved in Al₃Sc, between its sites and at its vacancies", "series": ["C in intermetallic compounds, at vacancies", "C in intermetallic compounds, between the sites", "Light impurities in Al₃Sc, at Al vacancies", "Light impurities in Al₃Sc, at Sc vacancies", "Light impurities in Al₃Sc, between the sites"], "method": "Plane-wave PAW DFT in VASP 6.6.1, in a neutral periodic cell of the ideal crystal, of fixed size, with no spin–orbit coupling. The supercells have no spin, though PBEsol tested the guest's main structures for a moment. The learned potentials PET-OMat-S 1.0 and PET-MAD-S 1.6 proposed structures and shaped the optimiser's steps, and give none of the values. r²SCAN relaxed them with quicker settings: a coarse 2×2×2 k-mesh, a smearing of 0.2 eV, a cutoff of 400 eV, and softer PAW datasets, some with fewer semicore shells. Those also gave the guest's force constants, by central differences with the host held still. Its final energies are single points at 500 eV, with the recommended or harder datasets, on a 5×5×5 mesh in the coarse mesh's density (Harris's energy), extrapolated from a smearing of 0.1 eV to none. For those each structure was given any symmetry that it had within 0.1 Å, and stretched to those datasets' lattice, which was relaxed at 800 eV. r²SCAN+rVV10, PBEsol and RPBE gave single points at those structures on the coarse mesh, stretched to each one's own lattice (for r²SCAN+rVV10 only to first order, by the pressure), and take r²SCAN's correction for the mesh and its force constants. Each relaxed its own gases and elements.", "search": "Each potential relaxed the guest from starts all over the crystal and within 2.8 Å of each vacancy, and shook the lowest forms. Forms with a neighbour of another element in the vacancy, and the guest at that neighbour's site, were also sought. r²SCAN screened the unlike low ones by single points, and relaxed the likeliest. A lower form can be missed, and the guest meets no other defect or guest. Twenty random cases were searched again, harder and from another seed but with the same potentials. They gave no lower interstitial, and one trap that was 0.04 eV lower. ", "definitions": "A solution energy is that of putting one guest atom in the crystal, in the lowest form found, and is positive where that costs energy. It's static unless it has the zero-point energies, of the guest and the gas alone. At a vacancy the guest may take the empty site or lie beside it, and the removed atom joins its own pure element (face-centred cubic Al; hexagonal close-packed Sc), so those energies are lower in a crystal that is poor in that element, and the sites are not for one equilibrium. A binding energy is that gained when an interstitial guest meets a vacancy that is already there. A solubility is the guests per host atom in equilibrium with 1 bar of each named gas, for an ideal gas and guests that don't meet. Above about −2 it only says how far the guest's activity must fall for the solution to be dilute, and any compound that the guest forms with the host would cap it. Values at a temperature count the guest's own harmonic vibrations and its equivalent places, but not the host's vibrations, expansion, melting or changes of phase, which can be worth a decade or two. A relaxation volume is the defect's swelling of the crystal at a fixed shape: the rise in the cell's pressure times its volume, over the bulk modulus for an even scaling of the perfect crystal. A free crystal's can differ much where the crystal is anisotropic or its atoms shift under pressure, and a small one even in sign. The strain energy is roughly what the even swelling would release, and hasn't been taken off.", "known_errors": "We found no sound measurement for this sort of guest and host, so these values are unchecked. In tests, a still finer mesh moved solution and binding energies by up to 0.07 eV (6%) in eight cases, harder datasets at 600 eV by up to 0.04 eV (1%) in six, and a self-consistent density moved five solution energies by up to 0.03 eV (1%). Seventeen metals' vacancies were within 3% of a second program's. The fine mesh's own correction can be 0.6 eV (20 to 60%), so the other methods, which borrow it, aren't wholly independent. The cell's size wasn't tested. Relaxation volumes come from the coarse mesh, and were up to 12% off for five interstitials, and probably about 20% for copper's vacancy, though one doubtful test gave 50%.", "host": {"name": "Al₃Sc", "structure": "Cu₃Au type", "space_group": "Pm-3m (221)", "r²SCAN lattice constants, Å": [4.087, 4.087, 4.087], "r²SCAN bulk modulus, under a uniform stretch with no relaxation, GPa": 92, "supercell": "108 sites, about 12 Å or more from their images", "formation energy, eV per atom": {"r²SCAN": -0.49, "r²SCAN+rVV10": -0.49, "PBEsol": -0.47, "RPBE": -0.44}, "r²SCAN mean Bader charges, e": {"Al": -0.42, "Sc": 1.25}}, "forms": {"as an interstitial": {"solution energy, eV": {"from diamond": {"static": {"r²SCAN": 0.94, "r²SCAN+rVV10": 0.96, "PBEsol": 1.06, "RPBE": 0.96}}, "from CH₄, leaving H₂": {"static": {"r²SCAN": 2.28, "r²SCAN+rVV10": 2.18, "PBEsol": 2.35, "RPBE": 2.4}, "with zero-point energies": {"r²SCAN": 1.73, "r²SCAN+rVV10": 1.63, "PBEsol": 1.81, "RPBE": 1.87}}}, "agreement": "r²SCAN, r²SCAN+rVV10, PBEsol and RPBE put the static solution energy from diamond from 0.94 to 1.06 eV, a spread of 13% of r²SCAN's value.", "log₁₀ of the solubility in this form": {"under CH₄ and H₂": {"100 °C": {"r²SCAN": -20.4, "r²SCAN+rVV10": -19.1, "PBEsol": -21.5, "RPBE": -22.3}, "400 °C": {"r²SCAN": -9.1, "r²SCAN+rVV10": -8.3, "PBEsol": -9.7, "RPBE": -10.1}, "800 °C": {"r²SCAN": -3.6, "r²SCAN+rVV10": -3.1, "PBEsol": -4.0, "RPBE": -4.2}}}, "r²SCAN's lowest form": {"form": "The guest lies 2.04 Å from the nearest site, which is one of Al.", "guest's nearest atoms' distances, Å": {"Al": [2.02, 2.02, 2.02, 2.02], "Sc": [2.17, 2.17]}, "guest's Bader charge, e": -3.15, "guest's Bader volume, Å³": 18.0, "quanta of the guest's vibrations, meV": [74, 74, 74], "relaxation volume, Å³": 8.1, "strain energy of the fixed cell, eV": 0.01, "atoms around the guest (x y z from it, Å)": "Al -2.02 0.00 0.00; Al 2.02 0.00 0.00; Al 0.00 2.02 0.00; Al 0.00 -2.02 0.00; Sc 0.00 0.00 -2.17; Sc 0.00 0.00 2.17; Al -2.06 2.06 -2.08; Al 2.06 2.06 -2.08"}}, "at the Al vacancy": {"lone vacancy's formation energy, eV": {"r²SCAN": 1.53, "r²SCAN+rVV10": 1.59, "PBEsol": 1.6, "RPBE": 1.36}, "solution energy, with the making of the vacancy, eV": {"from diamond": {"static": {"r²SCAN": 2.36, "r²SCAN+rVV10": 2.45, "PBEsol": 2.59, "RPBE": 2.21}}, "from CH₄, leaving H₂": {"static": {"r²SCAN": 3.71, "r²SCAN+rVV10": 3.67, "PBEsol": 3.88, "RPBE": 3.66}, "with zero-point energies": {"r²SCAN": 3.15, "r²SCAN+rVV10": 3.11, "PBEsol": 3.34, "RPBE": 3.12}}}, "binding energy, eV": {"static": {"r²SCAN": 0.11, "r²SCAN+rVV10": 0.11, "PBEsol": 0.07, "RPBE": 0.11}, "with zero-point energies": {"r²SCAN": 0.11, "r²SCAN+rVV10": 0.11, "PBEsol": 0.07, "RPBE": 0.11}}, "agreement": "r²SCAN, r²SCAN+rVV10, PBEsol and RPBE put the static binding energy from 0.07 to 0.11 eV, a spread of 36% of r²SCAN's value.", "log₁₀ of the vacancies per host atom that would trap half of the guests": {"100 °C": {"r²SCAN": -2.3, "r²SCAN+rVV10": -2.2, "PBEsol": -1.7, "RPBE": -2.2}, "400 °C": {"r²SCAN": -1.6, "r²SCAN+rVV10": -1.6, "PBEsol": -1.3, "RPBE": -1.6}, "800 °C": {"r²SCAN": -1.3, "r²SCAN+rVV10": -1.3, "PBEsol": -1.1, "RPBE": -1.3}}, "in r²SCAN": {"form": "The guest lies 1.94 Å from the nearest site, which is one of Al. Site with no atom of its own within 0.7 Å: Al (2.1 Å from the guest).", "guest's nearest atoms' distances, Å": {"Al": [1.97, 1.97, 1.99], "Sc": [2.14, 2.14]}, "guest's Bader charge, e": -2.76, "guest's Bader volume, Å³": 19.1, "quanta of the guest's vibrations, meV": [58, 75, 85], "relaxation volume, Å³": 7.1, "strain energy of the fixed cell, eV": 0.01, "atoms around the guest (x y z from it, Å)": "Al 0.00 -0.23 1.96; Al 0.00 -0.23 -1.96; Al 0.00 1.99 0.00; Sc -2.14 -0.07 0.00; Sc 2.14 -0.07 0.00; Al -2.08 1.97 2.06; Al 2.08 1.97 2.06; Al -2.08 1.97 -2.06"}}, "at the Sc vacancy": {"lone vacancy's formation energy, eV": {"r²SCAN": 2.48, "r²SCAN+rVV10": 2.55, "PBEsol": 2.49, "RPBE": 2.18}, "solution energy, with the making of the vacancy, eV": {"from diamond": {"static": {"r²SCAN": 3.57, "r²SCAN+rVV10": 3.66, "PBEsol": 3.75, "RPBE": 3.3}}, "from CH₄, leaving H₂": {"static": {"r²SCAN": 4.91, "r²SCAN+rVV10": 4.88, "PBEsol": 5.04, "RPBE": 4.75}, "with zero-point energies": {"r²SCAN": 4.35, "r²SCAN+rVV10": 4.32, "PBEsol": 4.49, "RPBE": 4.21}}}, "binding energy, eV": {"static": {"r²SCAN": -0.14, "r²SCAN+rVV10": -0.14, "PBEsol": -0.2, "RPBE": -0.17}, "with zero-point energies": {"r²SCAN": -0.14, "r²SCAN+rVV10": -0.14, "PBEsol": -0.19, "RPBE": -0.16}}, "agreement": "r²SCAN, r²SCAN+rVV10, PBEsol and RPBE put the static binding energy from -0.20 to -0.14 eV, a spread of 43% of r²SCAN's value.", "note": "The guest is hardly bound, or repelled, at the places tried near that vacancy, and one further off may bind it more.", "in r²SCAN": {"form": "The guest lies 1.93 Å from the nearest site, which is one of Sc. Site with no atom of its own within 0.7 Å: Sc (1.9 Å from the guest).", "guest's nearest atoms' distances, Å": {"Al": [1.98, 1.98, 1.98, 1.98], "Sc": [2.25]}, "guest's Bader charge, e": -3.08, "guest's Bader volume, Å³": 20.7, "quanta of the guest's vibrations, meV": [46, 81, 81], "relaxation volume, Å³": -1.1, "strain energy of the fixed cell, eV": 0.0, "atoms around the guest (x y z from it, Å)": "Al 1.98 0.00 0.00; Al -1.98 0.00 0.00; Al 0.00 1.98 0.00; Al 0.00 -1.98 0.00; Sc 0.00 0.00 2.25; Al 2.04 2.04 -1.97; Al -2.04 2.04 -1.97; Al 2.04 -2.04 -1.97; Al -2.04 -2.04 -1.97"}}}, "run_times": ["a perfect crystal, relaxed in r²SCAN in VASP, 5 runs (1 to 4 atoms): 45 to 265 s each on 32 vCPUs (AMD EPYC).", "a perfect crystal, relaxed in PBEsol in VASP, 4 runs (1 to 4 atoms): 27 to 106 s each on 32 vCPUs (AMD EPYC).", "a perfect crystal, relaxed in RPBE in VASP, 4 runs (1 to 4 atoms): 27 to 97 s each on 32 vCPUs (AMD EPYC, Intel Xeon).", "a perfect crystal, relaxed in r²SCAN+rVV10 in VASP, 4 runs (1 to 4 atoms): 52 to 306 s each on 32 vCPUs (AMD EPYC).", "a reference gas, relaxed in r²SCAN in VASP, with its vibrations, 2 runs (2 to 5 atoms): 197 to 443 s each on 16 vCPUs (AMD EPYC).", "a reference gas, relaxed in PBEsol in VASP, with its vibrations, 2 runs (2 to 5 atoms): 195 to 223 s each on 16 vCPUs (AMD EPYC).", "a reference gas, relaxed in RPBE in VASP, with its vibrations, 2 runs (2 to 5 atoms): 90 to 269 s each on 16 vCPUs (AMD EPYC, Intel Xeon).", "a reference gas, relaxed in r²SCAN+rVV10 in VASP, with its vibrations, 2 runs (2 to 5 atoms): 550 to 2,214 s each on 16 vCPUs (AMD EPYC).", "single points in r²SCAN and r²SCAN+rVV10 in VASP, with Bader charges by critic2, and r²SCAN's levels on the fine mesh, 8 runs (107 to 109 atoms): 1,642 to 4,373 s each on 32 vCPUs (AMD EPYC, Intel Xeon).", "a PBEsol single point in VASP, on the coarse mesh, 8 runs (107 to 109 atoms): 297 to 492 s each on 16 vCPUs (AMD EPYC, Intel Xeon).", "a RPBE single point in VASP, on the coarse mesh, 8 runs (107 to 109 atoms): 404 to 884 s each on 16 vCPUs (AMD EPYC, Intel Xeon).", "a search for forms and paths with the learned potential PET-OMat-S 1.0, which only proposes structures (109 atoms): 498 s on 8 vCPUs (AMD EPYC).", "a search for forms and paths with the learned potential PET-MAD-S 1.6, which only proposes structures (109 atoms): 1,224 s on 8 vCPUs (AMD EPYC).", "the choice of the next runs, with any further paths from the learned potential PET-OMat-S 1.0, 4 runs: 2 s each on 4 vCPUs (AMD EPYC).", "a r²SCAN single point in VASP, to screen a proposed structure, 16 runs (107 to 109 atoms): 335 to 1,937 s each on 16 vCPUs (AMD EPYC, Intel Xeon).", "a r²SCAN relaxation in VASP, with the guest's force constants, 3 runs (108 to 109 atoms): 1,013 to 1,099 s each on 32 vCPUs (AMD EPYC, Intel Xeon).", "a r²SCAN search for a saddle in VASP, with the guest's force constants and a descent to its ends, 2 runs (109 atoms): 2,770 to 2,798 s each on 32 vCPUs (AMD EPYC, Intel Xeon).", "PBEsol single points in VASP, with and without spin, 4 runs (108 to 109 atoms): 927 to 1,379 s each on 16 vCPUs (AMD EPYC, Intel Xeon).", "a search for single sites' forms with the learned potential PET-MAD-S 1.6, which only proposes structures, 2 runs (107 atoms): 406 to 412 s each on 4 vCPUs (AMD EPYC).", "a search for single sites' forms with the learned potential PET-OMat-S 1.0, which only proposes structures, 2 runs (107 atoms): 220 to 235 s each on 4 vCPUs (AMD EPYC).", "a r²SCAN relaxation in VASP, 2 runs (107 atoms): 782 to 857 s each on 32 vCPUs (AMD EPYC).", "a search for the guest's forms at a vacancy with the learned potential PET-OMat-S 1.0, which only proposes structures, 4 runs (108 atoms): 86 to 178 s each on 8 vCPUs (AMD EPYC, Intel Xeon).", "a search for the guest's forms at a vacancy with the learned potential PET-MAD-S 1.6, which only proposes structures, 2 runs (108 atoms): 235 to 260 s each on 8 vCPUs (AMD EPYC)."]}